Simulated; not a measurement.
{"formula": "Rb2Hg2Bi", "space_group": "Immm", "property": "plasma frequency and Fermi velocity", "method": {"name": "r²SCAN+rVV10", "program": "The DFT code and BoltzTraP2 26.3.1", "known_error": "In our tests on 28 metals, its plasma frequencies missed the measured ones by 13% in the median and were mostly too high, most of all in the magnets Fe and FeSn, at 1.7 and 2.6 times the measured."}, "notes": ["BoltzTraP2 interpolated the bands from 511 irreducible k-points. The sums over the Fermi surface are at 300 K, without spin–orbit coupling. The plasma frequency is Drude's, unscreened. All electrons are taken to have one mean free path λ, which isn't calculated. Correlations that make electrons heavier are left out."], "caution": "Some of these results are doubtful; see the notes after them.", "structure": {"cell": {"a": 5.185, "b": 6.821, "c": 10.257}, "sites": [["Rb", "4i", 0, 0, 0.3003], ["Hg", "4g", 0, 0.271, 0], ["Bi", "2b", 0, 0.5, 0.5]], "relaxed_in": "r²SCAN+rVV10", "starting_structure": "a guess, made by putting other elements into another crystal's structure, and relaxing or resizing it with learned potentials"}, "values": {"plasma_frequency_eV": 3.75, "rms_fermi_velocity_1e5_m_per_s": 7.98, "resistivity_times_mean_free_path_1e-16_ohm_m2": 31.6, "lowest_plasma_frequency_eV": 0.42, "highest_plasma_frequency_eV": 4.73, "resistivity_times_mean_free_path_along_best_axis_1e-16_ohm_m2": 21.1, "resistivity_times_mean_free_path_along_worst_axis_1e-16_ohm_m2": null}, "ground_state": {"method": "r²SCAN+rVV10", "program": "dft", "energy_above_hull_meV_per_atom": 3, "magnetic_order": "none"}, "notes_on_the_results": {"notes": ["The plasma frequency is 4.73 eV along b, 4.43 along a and 0.42 along c, with a root mean square of 3.75. On their own k-mesh, these sums have 0.31 states per eV and atom at the Fermi level.", "The resistivity times λ is 21.1 × 10⁻¹⁶ Ω m² along b, 21.3 along a and 1500 along c, with a harmonic mean of 31.6. A product of over 999 isn't given as a value, since it is only rough, and the k-mesh's noise can make it far too low.", "The remaining notes are on the crystal's structure and ground state.", "Spin–orbit coupling takes the ground state's density of states at the Fermi level from 0.30 to 0.40 per eV per atom."]}, "run_times": {"this_property": ["r²SCAN+rVV10 single point with band energies (5 atoms, 256 k-points, bands at 100 k-points): 25 s on 4 vCPUs (Intel Xeon).", "r²SCAN+rVV10 single point with band energies, 4 runs (5 atoms, 256 k-points): from 8 s to 10 s (both of those: bands at 320 k-points) on 16 vCPUs (Intel Xeon), summing to 37 s.", "BoltzTraP2, band interpolation and Boltzmann transport, 3 runs (5 atoms, 2 bands): from 5 s (210 irreducible k-points) to 7 s (511 irreducible k-points) on 4 vCPUs (Intel Xeon), summing to 18 s.", "Together these used 13 vCPU-minutes."]}}